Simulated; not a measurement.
{"reaction": "Ir(EtCp)(CO)2 + CH3OH → Ir(CH3O)(CO)2 + EtCpH", "what": "Protolysis in the gas: the CH3O of CH3OH takes the place of EtCp on Ir, and that leaves with its H.", "abbreviations": {"EtCpH": "1-ethylcyclopentadiene, C7H10", "EtCp": "ethylcyclopentadienyl, C7H9"}, "about": "One reaction of two uncharged molecules in the gas. The first is a precursor for atomic layer or chemical vapour deposition, a fragment of one or the product of its earlier exchanges, and the other a co-reactant, etchant, by-product or radical that it may meet. Such reactions run where doses overlap, and are only analogues of those on a surface. The reaction was listed by rule, so the same pair may react faster in another way, and its molecules may never have been made. Each is taken as a monomer, though some, such as BH3 and many of Al's, dimerise. Formulas show which atoms are joined, and no multiple bonds.", "method": {"program": "PySCF 2.15.1, in Gaussian basis sets with density fitting. Elements beyond Kr have scalar-relativistic core potentials, and lighter ones no relativity.", "search": "The learned potential OrbMol-v2 searched each molecule's shapes, conformers and spins. It sought the path from random guesses with the bonds half made, and by drawing the free molecules together, and followed each saddle down on both sides. Isomers of one complex are taken to interconvert freely.", "structures": "The lowest few forms of each molecule and the lowest path's saddles were relaxed in ωB97X-D3(BJ), in def2-TZVP with def2-SVP on C and H. So were that path's intermediates, and the reactants' complex and the deepest one where the potential binds them by over 34 kJ/mol, in one whole spin. That functional also gave the harmonic vibrations (by finite differences), the dipoles, the Mayer bond orders and the Hirshfeld charges, whose free atoms are spherical, spin-restricted Hartree–Fock ones.", "energies": "Single points on those structures in def2-TZVPD, with no counterpoise correction. ωB97M-V is the main method, and each molecule has the spin that is lowest in it. Open shells are unrestricted, and so is a singlet saddle, pair's complex or molecule with a partly filled d shell, where ωB97X-D3(BJ) finds that lower. Those states were tested for stability only in that functional, from which the others start. The d⁰ molecules of Cr, Ru and Os were tested too, unless a doubt says otherwise, but are taken as open shells only where all four functionals prefer that by 8 kJ/mol or more, since exact exchange favours it. Other singlet molecules are restricted and untested. r²SCAN has no exact exchange, and usually puts barriers too low. Spin–orbit coupling is left out, but for the levels of free O, OH and halogen atoms, which are from separate first-order PBE0 runs in our DFT code.", "thermal_terms": "Ideal gases at 1 bar, of rigid rotors with unscaled harmonic vibrations, each in one conformer. The entropy of modes under about 100 cm⁻¹ is damped by Grimme's formula. All the methods share these terms.", "rates": "Transition-state theory from the free reactants over each saddle, with Eckart's tunnelling. That is in series with their meeting, as hard spheres 5 Å across, and with the products' parting, by detailed balance with such a meeting (or for a single product, with its falling apart at kT/h). They're forward rates, in the limit of high pressure, with any complex in a steady state. An error of 10 kJ/mol changes one eightfold at 300 °C. The shared entropies' error can be tenfold too, and isn't in the spread."}, "known_errors": ["Against measurements on small molecules, ωB97M-V missed three of our five marks. Its reaction enthalpies are off by 7 kJ/mol on average (8%) in 27 cases with no transition metal, which passed, and by 20 (24%) in 14 with one, which missed. Its 16 rates of abstraction are off threefold on average, which passed. Its 12 other rates are off twentyfold, and their changes between like cases by 106%, which missed. The worst are its only two of transition metals: Ti(NMe2)4 with NH3 is ten million times too slow, for no known reason, and Fe(CO)4 with H2, which changes spin, 20,000 times too fast. Its 20 activation energies are off by 7 kJ/mol (42%), which missed. In that order CCSD(T), which lacks that Ti case, is off by 6%, 16%, elevenfold, eightfold and 21%. Four more cases have no calculated rate. Nearly all the rates are of silanes and germanes, and none is of Mo, W, Ru, Rh or Ir, nor of an exchange between centres, a silylation, an addition to an oxo or a transfer of O.", "In 47 random cases with a rate, most of them small, a separate search from other random starts gave one over ten times higher in 1 (2%), by 300,000 times, and over ten times lower in 2.", "DFT refines only the potential's lowest saddle for a stage, unless that fails. "], "molecules": {"Ir(EtCp)(CO)2": {"spin": "singlet", "reacting_bonds": ["Ir–C 2.23 Å, order 0.39; summed over that group's 5 donor atoms, 1.79"], "charges_e": ["Ir +0.04"], "dipole_D": 3.84, "symmetry_number": 1}, "CH3OH": {"spin": "singlet", "reacting_bonds": ["H–O 0.96 Å, order 0.98"], "dipole_D": 1.78, "symmetry_number": 1}, "Ir(CH3O)(CO)2": {"spin": "singlet", "reacting_bonds": ["Ir–O 1.88 Å, order 0.92"], "charges_e": ["Ir +0.15"], "dipole_D": 1.56, "symmetry_number": 1}, "EtCpH": {"spin": "singlet", "reacting_bonds": ["H–C 1.11 Å, order 0.92"], "dipole_D": 0.76, "symmetry_number": 1}}, "reaction_enthalpy_at_298_K_kJ_mol": {"ωB97M-V": 169.0, "PW6B95-D3(BJ)": 161.2, "PBE0-D3(BJ)": 159.2, "r²SCAN-D4": 135.6, "range": "33.4 kJ/mol, 21% of their mean size", "signs": "agree"}, "of_which_zero_point_kJ_mol": -2.3, "reaction_entropy_at_298_K_J_mol_K": 28.1, "ωB97M-V_reaction_free_energy_at_1_bar_kJ_mol": {"100 °C": 158.6, "200 °C": 155.8, "300 °C": 153.1, "400 °C": 150.5}, "paths": [{"whole_spin": "singlet", "tries": 312, "path": "The lowest found. A lower one may exist.", "stages": [{"saddle_between": "the reactants' complex and the products' complex, by descents on the potential, whose saddle is like this one", "imaginary_mode_cm-1": "889i", "enthalpy_over_the_free_reactants_at_298_K_kJ_mol": {"ωB97M-V": 98.3, "PW6B95-D3(BJ)": 99.1, "PBE0-D3(BJ)": 83.5, "r²SCAN-D4": 59.6, "range": "39.5 kJ/mol, 46% of their mean size", "signs": "agree"}, "of_which_zero_point_kJ_mol": -7.7, "entropy_at_298_K_J_mol_K": -173.8, "parting": ["Ir–C 2.36 Å, order 0.36; summed over that group's 5 donor atoms, 0.72", "H–O 1.35 Å, order 0.29"], "forming": ["Ir–O 2.04 Å, order 0.49", "H–C 1.28 Å, order 0.59"], "charge_on_the_first_reactants_atoms_e": 0.05, "structure_Å": "Ir 0.00 0.00 0.00; C 3.25 0.28 -4.32; H 2.49 -0.51 -4.27; H 2.81 1.14 -4.86; H 4.09 -0.10 -4.92; C 3.72 0.69 -2.92; H 4.51 1.45 -3.00; H 4.20 -0.17 -2.42; C 2.63 1.22 -2.03; C 1.32 1.44 -2.34; H 0.84 1.26 -3.31; C 0.63 1.95 -1.16; H -0.31 2.50 -1.20; C 1.56 2.03 -0.12; H 1.40 2.49 0.86; C 2.82 1.48 -0.60; H 3.78 1.76 -0.15; C -0.72 -1.57 0.68; O -1.18 -2.53 1.10; C -1.66 0.80 0.00; O -2.70 1.30 -0.02; C 2.16 -1.97 -0.73; H 1.50 -2.81 -0.46; H 2.05 -1.77 -1.81; H 3.20 -2.28 -0.53; O 1.87 -0.82 0.05; H 2.60 0.27 -0.24"}], "lowest_complexes_found": [{"what": "the products' complex", "enthalpy_over_the_free_reactants_at_298_K_kJ_mol": {"ωB97M-V": 56.6, "PW6B95-D3(BJ)": 58.8, "PBE0-D3(BJ)": 52.0, "r²SCAN-D4": 27.9, "range": "30.9 kJ/mol, 63% of their mean size", "signs": "agree"}, "entropy_at_298_K_J_mol_K": -162.9, "parting": ["Ir–C 2.28 Å, order 0.40; summed over that group's 5 donor atoms, 0.83", "H–O 4.58 Å, order 0.00"], "forming": ["Ir–O 1.97 Å, order 0.66", "H–C 1.10 Å, order 0.92"], "charge_on_the_first_reactants_atoms_e": 0.21}]}], "rates": {"°C": [100, 200, 300, 400], "log10_rate_constant_cm3_per_molecule_and_s": {"ωB97M-V": [-31.8, -26.9, -24.3, -22.8], "PW6B95-D3(BJ)": [-30.7, -26.5, -24.3, -22.9], "PBE0-D3(BJ)": [-30.4, -25.7, -23.1, -21.7], "r²SCAN-D4": [-27.1, -23.1, -20.9, -19.8], "range": [4.7, 3.8, 3.4, 3.1]}, "ωB97M-V_log10_chance_per_collision": [-22.4, -17.5, -15.0, -13.6], "ωB97M-V_limited_at_300_°C_by": "a saddle", "ωB97M-V_tunnelling_factor_at_the_highest_saddle": [1.0, 1.0, 1.0, 1.0]}, "doubts": ["Some of these results are doubtful; see the notes after them."], "notes_on_the_results": {"doubts": ["On the potential the singlet saddle's descent towards the reactants stops in a strained form, about 61 kJ/mol over them. The way between the two wasn't sought, so the barrier may be higher."]}, "run_times": ["search over shapes, conformers and spins, with the learned potential OrbMol-v2, 4 runs (6 to 21 atoms): 12 to 194 s each on 4 vCPUs (AMD EPYC, Intel Xeon).", "ωB97X-D3(BJ) relaxations and vibrations, and single points in four functionals, in PySCF, 2 runs (10 to 21 atoms): 607 to 3,504 s each on 8 vCPUs (AMD EPYC).", "ωB97X-D3(BJ) relaxations and vibrations, and single points in four functionals, in PySCF, 2 runs (6 to 17 atoms): 31 to 633 s each on 4 vCPUs (AMD EPYC).", "search for a reaction's path, with the learned potential OrbMol-v2, 3 runs (27 atoms): 1,913 to 2,590 s each on 16 vCPUs (AMD EPYC).", "ωB97X-D3(BJ) saddle search and vibrations, and single points in four functionals, in PySCF (27 atoms): 3,209 s on 16 vCPUs (Intel Xeon).", "ωB97X-D3(BJ) relaxation of a complex, its vibrations, and single points in four functionals, in PySCF (27 atoms): 3,854 s on 16 vCPUs (AMD EPYC)."]}